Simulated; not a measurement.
{"formula": "Ag9GaS6", "space_group": "P1", "property": "surface energy and band edges", "of": {"face": "(1 0 1)", "terminations": ["S, with half a plane of Ag at 0.17 Å and Ag at 0.61 Å beneath it as cut", "Ag, with half a plane of Ag at 0.10 Å and S at 0.77 Å beneath it as cut"]}, "method": {"name": "r²SCAN on a slab", "program": "dft"}, "notes": ["The cut isn't flat, but goes round some atoms.", "The slab's two sides differ, so its energy and stress are their means, and any pair of numbers is in the order of the terminations.", "The slab is bare and stoichiometric. A learned potential (PET-OMat) chose its cut.", "The remaining notes are on the crystal's structure and ground state.", "r²SCAN puts Cu's and Ag's filled d levels too high, so such a compound's gap is typically 0.6 to 1.1 eV too narrow, and can close."], "caution": "Some of these results are doubtful; see the notes after them.", "structure": {"cell": {"a": 7.569, "b": 7.614, "c": 7.651, "alpha": 89.96, "beta": 60.43, "gamma": 60.32}, "sites": [["Ag", "1a", 0, 0, 0], ["Ag", "1a", 0.0283, 0.1967, 0.6112], ["Ag", "1a", 0.2842, 0.7417, 0.5503], ["Ag", "1a", 0.3285, 0.9634, 0.1316], ["Ag", "1a", 0.4809, 0.5061, 0.0033], ["Ag", "1a", 0.5205, 0.9855, 0.5415], ["Ag", "1a", 0.6091, 0.344, 0.5738], ["Ag", "1a", 0.6783, 0.0521, 0.8531], ["Ag", "1a", 0.9305, 0.6208, 0.5372], ["Ga", "1a", 0.9487, 0.5071, 0.0472], ["S", "1a", 0.1801, 0.3894, 0.6857], ["S", "1a", 0.2066, 0.3651, 0.154], ["S", "1a", 0.4657, 0.7339, 0.7658], ["S", "1a", 0.6931, 0.3978, 0.1918], ["S", "1a", 0.7125, 0.8688, 0.1458], ["S", "1a", 0.9751, 0.9537, 0.4579]], "relaxed_in": "r²SCAN", "starting_structure": "a guess, made by putting other elements into another crystal's structure, and relaxing or resizing it with learned potentials", "slab": {"atoms": 48, "thickness_A": 18.6, "surface_cell": {"a": 7.61, "b": 7.66, "gamma": 119.2}}}, "values": {"mean_surface_energy_J_per_m2": null, "ionisation_energy_eV": null, "electron_affinity_eV": null}, "ground_state": {"method": "r²SCAN", "program": "dft", "energy_above_hull_meV_per_atom": 0, "magnetic_order": "none"}, "notes_on_the_results": {"notes": ["As cut, the slab seems to have an electric field inside, from a polar cut or from charge that passes between its sides, and it wasn't relaxed. Another termination of this face needn't have one. Such a field tilts a slab's levels, and makes its energy depend on its thickness. So its figures are unreliable, and none is given as a value.", "The cut breaks 13.8 Ag–S (2.51 to 2.75 Å) bonds per nm², besides 19.7 Ag–Ag (2.95 to 3.28 Å) and 2.0 Ag–S (3.05 Å) contacts, for the two new faces together."], "on_the_method": {"known_error": "None applies, since it gives no value."}}, "run_times": {"this_property": ["The learned potential PET-OMat, first guess at the structure, which DFT may not use (16 atoms): 9 s on 4 vCPUs (AMD EPYC).", "The learned potential PET-OMat, screening and relaxations of candidate slabs, 6 runs (at most 128 atoms): from 2.2 min (1 face) to 7.0 min (12 faces) on 16 vCPUs, summing to 23 min.", "r²SCAN single point, 39 runs: from 10 s (16 atoms, 96 k-points) to 11 min (96 atoms, 40 k-points, cell with vacuum) on 16 vCPUs, summing to 1.8 h.", "r²SCAN relaxation in a fixed cell (64 atoms, 6 k-points, cell with vacuum, 7 steps): 75 s on 16 vCPUs (AMD EPYC).", "r²SCAN single point with band energies, 2 runs (16 atoms, bands at 1 k-point): 8 s (60 k-points) and 21 s (4×4×4 k-mesh) on 16 vCPUs.", "HSE06 single point with band energies (16 atoms, 60 k-points, bands at 1 k-point): 43 s on 32 vCPUs (Intel Xeon).", "HSE06 single point (16 atoms, 60 k-points): 2.8 min on 32 vCPUs (AMD EPYC).", "Together these used 38 vCPU-hours.", "These runs were for 10 cuts of its faces together."]}}